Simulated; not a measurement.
{"series": "Adsorption of light diatomic gases on fluorinated monoclinic ZrO₂(-111), with 18.0 F per nm²", "what_changes": "the molecule", "about": "These values are gathered from the members' own records, and the series may have further members that aren't given here. A pair of members is compared in the methods that have both. The methods disagree on it if two put it in opposite orders, each by more than any stated margin, and it's otherwise too close to tell if one is within that margin. Signs are counted likewise. A percentage is null where the mean size is within the margin. Agreement between methods doesn't show that they're right.", "quantities": [{"quantity": "adsorption energy, in eV", "methods_and_checks": ["Plane-wave PAW DFT, with one adsorbate in a periodic slab's cell. A learned potential proposed the poses, r²SCAN+rVV10 relaxed the best, and the other functionals took its lowest structure, which they relaxed again on metals and left as it was elsewhere, so another form may be lower in them. Each value is for the lowest structure found in which the adsorbate stays whole, counted from the clean slab and the free adsorbate, and is negative for binding. A member that reacted in every start, or in effect in its lowest structure, is missing. Reactions weren't searched for and no barrier was calculated, so a member with no remark on a lower product may be only metastable too. Members can also differ in their cell, as each one's coverage shows, and unlike surfaces in their slab's thickness and in how fully they're ended."], "members": [{"member": "H2", "note": "0.8 per nm²; no bond to the surface; counted from a metastable form of the clean slab; its class is unchecked against measurements", "r²SCAN+rVV10": -0.1, "rev-vdW-DF2": -0.07, "RPBE-D3": -0.09, "HSE06-D3": -0.11, "ωB97M-V": -0.12}, {"member": "N2", "note": "0.8 per nm²; N partly bonded to the surface's Zr at 2.91 Å; counted from a metastable form of the clean slab; its class is unchecked against measurements", "r²SCAN+rVV10": -0.23, "rev-vdW-DF2": -0.15, "RPBE-D3": -0.06, "HSE06-D3": -0.22, "ωB97M-V": -0.24}, {"member": "CO", "note": "0.8 per nm²; C bonded to the surface's Zr at 2.70 Å; counted from a metastable form of the clean slab; its class is unchecked against measurements", "r²SCAN+rVV10": -0.39, "rev-vdW-DF2": -0.29, "RPBE-D3": -0.11, "HSE06-D3": -0.37, "ωB97M-V": -0.37}, {"member": "NO", "note": "0.8 per nm²; N bonded to the surface's Zr at 2.70 Å; counted from a metastable form of the clean slab; its class is unchecked against measurements", "r²SCAN+rVV10": -0.46, "rev-vdW-DF2": -0.37, "RPBE-D3": -0.19, "HSE06-D3": -0.35, "ωB97M-V": -0.39}, {"member": "O2", "note": "0.8 per nm²; no bond to the surface; counted from a metastable form of the clean slab; its class is unchecked against measurements", "r²SCAN+rVV10": -0.19, "rev-vdW-DF2": -0.11, "RPBE-D3": -0.04, "HSE06-D3": -0.12, "ωB97M-V": -0.17}], "agreement": {"margin": 0.05, "all methods": {"on_each_member's_sign": {"agree": 4, "disagree": 0, "too_close_to_tell": 1}, "on_each_pair's_order": {"agree": 4, "disagree": 0, "too_close_to_tell": 6}}, "rev-vdW-DF2 against r²SCAN+rVV10": {"on_each_member's_sign": {"agree": 5, "disagree": 0}, "on_each_pair's_order": {"agree": 8, "disagree": 0, "too_close_to_tell": 2}, "mean_difference": 0.076, "mean_absolute_difference_as_percent_of_the_mean_size": 27.7, "mean_absolute_difference_in_changes_between_members_as_percent_of_their_mean_size": 16.3}, "RPBE-D3 against r²SCAN+rVV10": {"on_each_member's_sign": {"agree": 4, "disagree": 0, "too_close_to_tell": 1}, "on_each_pair's_order": {"agree": 5, "disagree": 0, "too_close_to_tell": 5}, "mean_difference": 0.176, "mean_absolute_difference_as_percent_of_the_mean_size": 64.2, "mean_absolute_difference_in_changes_between_members_as_percent_of_their_mean_size": 71.7}, "HSE06-D3 against r²SCAN+rVV10": {"on_each_member's_sign": {"agree": 5, "disagree": 0}, "on_each_pair's_order": {"agree": 7, "disagree": 0, "too_close_to_tell": 3}, "mean_difference": 0.04, "mean_absolute_difference_as_percent_of_the_mean_size": 16.1, "mean_absolute_difference_in_changes_between_members_as_percent_of_their_mean_size": 32.6}, "ωB97M-V against r²SCAN+rVV10": {"on_each_member's_sign": {"agree": 5, "disagree": 0}, "on_each_pair's_order": {"agree": 7, "disagree": 0, "too_close_to_tell": 3}, "mean_difference": 0.016, "mean_absolute_difference_as_percent_of_the_mean_size": 10.2, "mean_absolute_difference_in_changes_between_members_as_percent_of_their_mean_size": 22.8}}}]}